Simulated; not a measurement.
{"material": "amorphous Si₇₈Al₁₇Ta₅ oxide", "family": "silicate, aluminate and oxynitride glasses", "design": {"Al": 17, "Mg": 0, "Sr": 0, "La": 0, "Y": 0, "Sc": 0, "Ta": 5, "Ti": 0, "nitrogen": 0}, "nominal_atomic_percent": {"Si": 26.53, "Al": 5.78, "Ta": 1.7, "O": 65.99}, "method": "One small cell of this glass, which a learned potential quenched from the melt. r²SCAN in the DFT code relaxed the atoms without spin, in a cell whose volume the potential had set, and HSE06 was run on the result. A gap lies between a cell's highest filled and lowest empty levels at Γ, so tail and defect states count. The formation energy is from the elements' crystals and O₂ and N₂ molecules, with no correction. The quench is many orders of magnitude faster than any real melt's, and the glass has no hydrogen or pores, so a deposited film may be denser or lighter. This composition may crystallise or unmix when it is really melted.", "check_against_measurements": "None of these values has been checked against measurements.", "atoms_in_the_cell": {"Al": 5, "O": 52, "Si": 21, "Ta": 1}, "shows_crystalline_order": false, "formation_energy_ev_per_atom": -2.934, "r2scan_gap_ev": 4.47, "hse06_gap_ev": 5.607, "relaxation": {"converged": true, "steps": 8, "energy_change_ev": -0.113, "largest_force_left_ev_per_angstrom": 0.061}, "structure_from_the_learned_potential": {"cubic_cell_side_angstrom": 10.574, "positions_angstrom": {"Al": [[10.472, 9.227, 9.255], [8.072, 2.632, 2.353], [4.701, 7.117, 5.456], [3.788, 5.636, 0.05], [4.708, 7.676, 8.765]], "O": [[1.322, 9.374, 10.261], [8.824, 4.21, 2.262], [8.824, 6.642, 8.21], [6.957, 0.149, 9.8], [6.648, 2.447, 3.386], [7.52, 8.968, 1.141], [0.434, 7.32, 9.453], [1.127, 5.648, 3.618], [9.271, 4.82, 6.378], [3.707, 2.218, 9.653], [6.314, 2.408, 8.925], [1.111, 8.286, 3.706], [9.144, 5.789, 0.138], [5.557, 0.616, 5.067], [10.252, 0.699, 5.305], [1.304, 4.633, 6.09], [10.468, 0.055, 7.957], [7.846, 6.993, 5.79], [9.299, 1.507, 2.932], [2.55, 4.455, 10.3], [5.839, 8.625, 5.718], [4.183, 9.045, 7.739], [7.135, 6.15, 2.036], [5.067, 5.744, 9.389], [0.113, 4.886, 8.591], [0.01, 2.638, 7.281], [8.944, 1.806, 9.166], [7.638, 8.83, 3.809], [0.042, 3.211, 4.411], [5.335, 6.169, 4.154], [4.526, 5.755, 1.59], [6.884, 5.058, 7.405], [6.055, 0.02, 2.574], [2.549, 3.522, 3.854], [1.401, 1.208, 3.414], [2.334, 2.426, 1.34], [5.449, 8.079, 2.468], [3.021, 7.543, 5.359], [4.076, 1.572, 3.118], [4.415, 1.174, 7.399], [4.569, 3.795, 7.645], [8.841, 8.99, 9.542], [4.768, 6.527, 7.148], [2.828, 10.034, 5.317], [6.194, 8.249, 9.467], [3.183, 7.304, 9.941], [9.697, 6.789, 2.46], [1.064, 2.108, 9.612], [7.535, 2.287, 0.736], [8.55, 9.473, 6.239], [1.499, 7.154, 1.374], [0.644, 8.907, 6.171]], "Si": [[9.866, 6.093, 9.316], [1.709, 7.821, 10.491], [7.345, 9.173, 10.098], [0.696, 6.977, 2.809], [8.186, 5.884, 6.917], [5.613, 1.247, 3.544], [2.613, 2.181, 2.91], [6.685, 9.13, 2.495], [10.08, 10.064, 6.32], [7.488, 8.526, 5.388], [8.674, 5.7, 1.744], [7.446, 1.676, 9.861], [10.429, 1.728, 8.586], [5.356, 5.173, 7.886], [1.902, 8.654, 5.102], [4.766, 2.372, 8.443], [5.605, 6.438, 2.569], [2.374, 2.844, 10.356], [10.493, 1.636, 3.97], [0.057, 4.254, 7.073], [1.258, 4.289, 4.479]], "Ta": [[4.434, 10.218, 6.309]]}}, "structure_relaxed_by_dft": {"cubic_cell_side_angstrom": 10.574, "positions_angstrom": {"Al": [[10.489, 9.238, 9.264], [8.046, 2.649, 2.374], [4.703, 7.1, 5.458], [3.796, 5.62, 0.065], [4.725, 7.667, 8.765]], "O": [[1.365, 9.383, 10.232], [8.82, 4.226, 2.287], [8.808, 6.636, 8.228], [6.934, 0.137, 9.819], [6.616, 2.47, 3.4], [7.542, 8.955, 1.138], [0.426, 7.34, 9.456], [1.126, 5.649, 3.611], [9.269, 4.856, 6.37], [3.721, 2.175, 9.642], [6.325, 2.408, 8.941], [1.113, 8.287, 3.72], [9.171, 5.791, 0.158], [5.53, 0.564, 5.022], [10.266, 0.697, 5.286], [1.299, 4.636, 6.07], [10.472, 0.063, 7.945], [7.809, 7.004, 5.817], [9.265, 1.505, 2.945], [2.582, 4.427, 10.269], [5.82, 8.641, 5.75], [4.167, 9.018, 7.745], [7.129, 6.174, 2.017], [5.075, 5.758, 9.393], [0.112, 4.906, 8.572], [10.553, 2.666, 7.283], [8.95, 1.776, 9.204], [7.605, 8.825, 3.817], [0.041, 3.212, 4.394], [5.36, 6.197, 4.149], [4.514, 5.754, 1.61], [6.894, 5.04, 7.433], [6.104, 0.048, 2.533], [2.55, 3.523, 3.823], [1.383, 1.216, 3.384], [2.345, 2.418, 1.325], [5.435, 8.099, 2.444], [3.015, 7.524, 5.371], [4.071, 1.545, 3.105], [4.45, 1.163, 7.389], [4.571, 3.781, 7.676], [8.858, 9.015, 9.541], [4.786, 6.498, 7.141], [2.833, 10.029, 5.326], [6.225, 8.229, 9.455], [3.181, 7.288, 9.968], [9.686, 6.806, 2.486], [1.066, 2.111, 9.596], [7.519, 2.294, 0.751], [8.555, 9.474, 6.229], [1.482, 7.178, 1.375], [0.636, 8.902, 6.173]], "Si": [[9.865, 6.1, 9.326], [1.714, 7.828, 10.492], [7.351, 9.174, 10.109], [0.686, 6.982, 2.816], [8.17, 5.895, 6.932], [5.617, 1.24, 3.523], [2.617, 2.167, 2.9], [6.68, 9.135, 2.482], [10.078, 10.077, 6.305], [7.469, 8.534, 5.39], [8.669, 5.711, 1.765], [7.441, 1.666, 9.895], [10.42, 1.743, 8.59], [5.36, 5.162, 7.901], [1.906, 8.645, 5.113], [4.789, 2.35, 8.445], [5.602, 6.463, 2.56], [2.398, 2.819, 10.345], [10.481, 1.643, 3.942], [0.05, 4.275, 7.053], [1.262, 4.278, 4.455]], "Ta": [[4.445, 10.207, 6.311]]}}, "run_times": ["a learned potential's quench at 7 K/ps in LAMMPS, 4 melts to a run, 4 runs (400 atoms): 3,876 to 3,936 s each on 4 vCPUs (AMD EPYC).", "a learned potential's quench of 6 small cells in LAMMPS (79 atoms): 328 s on 4 vCPUs (AMD EPYC).", "r²SCAN relaxation, 6 runs (79 to 80 atoms): 21 to 51 s each on 16 vCPUs (AMD EPYC).", "r²SCAN single point, 6 runs (79 to 80 atoms): 8 to 11 s each on 16 vCPUs (AMD EPYC).", "HSE06 single point, 6 runs (79 to 80 atoms): 18 to 23 s each on 16 vCPUs (AMD EPYC, Intel Xeon)."]}